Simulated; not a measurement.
{"material": "amorphous Si₇₇Mg₁₃Al₁₀ oxide", "family": "silicate, aluminate and oxynitride glasses", "design": {"Al": 10, "Mg": 13, "Sr": 0, "La": 0, "Y": 0, "Sc": 0, "Ta": 0, "Ti": 0, "nitrogen": 0}, "nominal_atomic_percent": {"Si": 27.3, "Mg": 4.61, "Al": 3.55, "O": 64.54}, "method": "One small cell of this glass, which a learned potential quenched from the melt. r²SCAN in the DFT code relaxed the atoms without spin, in a cell whose volume the potential had set, and HSE06 was run on the result. A gap lies between a cell's highest filled and lowest empty levels at Γ, so tail and defect states count. The formation energy is from the elements' crystals and O₂ and N₂ molecules, with no correction. The quench is many orders of magnitude faster than any real melt's, and the glass has no hydrogen or pores, so a deposited film may be denser or lighter. This composition may crystallise or unmix when it is really melted.", "check_against_measurements": "None of these values has been checked against measurements.", "atoms_in_the_cell": {"Al": 2, "Mg": 4, "O": 51, "Si": 22}, "shows_crystalline_order": false, "formation_energy_ev_per_atom": -2.924, "r2scan_gap_ev": 4.748, "hse06_gap_ev": 5.859, "relaxation": {"converged": true, "steps": 5, "energy_change_ev": -0.088, "largest_force_left_ev_per_angstrom": 0.066}, "structure_from_the_learned_potential": {"cubic_cell_side_angstrom": 10.49, "positions_angstrom": {"Al": [[10.386, 8.028, 8.222], [1.023, 2.68, 4.431]], "Mg": [[1.708, 1.415, 1.968], [4.623, 10.331, 2.511], [6.913, 8.442, 10.485], [5.709, 2.368, 0.587]], "O": [[1.818, 5.566, 10.467], [7.905, 7.757, 4.837], [3.479, 7.711, 6.585], [2.779, 8.024, 0.605], [9.869, 6.674, 9.155], [5.164, 1.501, 8.992], [7.288, 1.548, 1.077], [6.291, 9.623, 1.736], [2.469, 2.742, 3.39], [0.489, 1.122, 3.59], [5.248, 7.309, 4.741], [6.583, 6.521, 10.459], [8.952, 1.5, 5.155], [9.929, 1.447, 10.032], [4.545, 1.381, 4.48], [1.619, 1.972, 8.666], [3.876, 9.487, 4.727], [6.885, 5.678, 3.71], [6.431, 9.607, 9.059], [9.924, 9.482, 4.786], [10.407, 6.897, 4.309], [7.484, 3.172, 3.737], [9.795, 9.54, 8.813], [6.213, 3.486, 7.387], [5.294, 3.964, 9.781], [4.417, 1.829, 1.961], [10.101, 3.627, 4.116], [0.77, 10.036, 0.569], [1.106, 3.142, 0.685], [1.475, 2.881, 6.082], [2.922, 0.848, 6.553], [8.59, 9.757, 0.567], [9.733, 4.992, 0.574], [10.39, 3.903, 8.909], [8.048, 4.854, 8.634], [2.634, 7.116, 4.108], [2.741, 10.184, 2.073], [1.593, 8.263, 8.31], [6.785, 5.89, 6.415], [4.227, 5.774, 0.86], [3.681, 6.858, 8.999], [3.878, 9.541, 8.542], [3.638, 3.193, 7.663], [9.771, 7.688, 6.684], [4.931, 3.867, 3.667], [6.319, 4.276, 1.517], [8.487, 0.138, 2.99], [0.947, 8.119, 2.355], [1.177, 5.444, 2.477], [8.438, 3.886, 6.152], [5.392, 0.127, 6.713]], "Si": [[9.588, 0.404, 4.117], [9.879, 10.307, 10.177], [0.814, 4.814, 1.014], [6.721, 6.675, 4.977], [5.691, 5.279, 0.34], [5.274, 10.386, 8.361], [6.444, 4.249, 3.16], [9.499, 7.956, 5.169], [0.499, 2.609, 9.653], [8.746, 3.093, 4.778], [7.408, 4.578, 7.166], [4.171, 0.325, 5.67], [5.058, 3.059, 8.401], [3.145, 8.137, 8.11], [4.078, 2.528, 3.389], [3.1, 6.558, 10.481], [7.611, 0.116, 1.634], [1.821, 9.062, 1.39], [1.191, 6.852, 3.344], [3.77, 7.852, 5.026], [2.364, 2.242, 7.233], [9.457, 5.176, 9.415]]}}, "structure_relaxed_by_dft": {"cubic_cell_side_angstrom": 10.49, "positions_angstrom": {"Al": [[10.391, 8.027, 8.207], [1.018, 2.656, 4.46]], "Mg": [[1.654, 1.372, 1.995], [4.642, 10.333, 2.531], [6.881, 8.444, 0.007], [5.757, 2.371, 0.585]], "O": [[1.786, 5.602, 10.454], [7.881, 7.764, 4.83], [3.465, 7.75, 6.598], [2.788, 8.028, 0.603], [9.907, 6.663, 9.15], [5.203, 1.505, 8.992], [7.332, 1.556, 1.067], [6.299, 9.642, 1.711], [2.468, 2.707, 3.397], [0.484, 1.101, 3.619], [5.227, 7.303, 4.753], [6.578, 6.51, 10.473], [8.945, 1.509, 5.153], [9.945, 1.44, 10.048], [4.539, 1.353, 4.463], [1.636, 1.959, 8.683], [3.875, 9.488, 4.716], [6.864, 5.684, 3.708], [6.459, 9.62, 9.064], [9.906, 9.478, 4.812], [10.375, 6.898, 4.303], [7.487, 3.178, 3.723], [9.805, 9.544, 8.804], [6.223, 3.499, 7.378], [5.303, 3.95, 9.784], [4.457, 1.827, 1.963], [10.112, 3.616, 4.111], [0.779, 10.045, 0.576], [1.107, 3.15, 0.683], [1.467, 2.87, 6.112], [2.917, 0.833, 6.55], [8.594, 9.758, 0.559], [9.73, 4.986, 0.555], [10.404, 3.893, 8.889], [8.067, 4.867, 8.614], [2.603, 7.144, 4.117], [2.754, 10.18, 2.077], [1.596, 8.274, 8.331], [6.79, 5.895, 6.406], [4.203, 5.761, 0.846], [3.699, 6.881, 9.008], [3.892, 9.555, 8.554], [3.654, 3.171, 7.652], [9.745, 7.654, 6.68], [4.926, 3.851, 3.686], [6.292, 4.271, 1.527], [8.491, 0.139, 2.98], [0.933, 8.136, 2.346], [1.166, 5.465, 2.469], [8.451, 3.905, 6.13], [5.396, 0.12, 6.712]], "Si": [[9.568, 0.399, 4.132], [9.88, 10.293, 10.171], [0.803, 4.833, 1.005], [6.704, 6.678, 4.977], [5.679, 5.28, 0.346], [5.299, 10.382, 8.359], [6.426, 4.251, 3.169], [9.471, 7.954, 5.174], [0.499, 2.604, 9.646], [8.746, 3.092, 4.766], [7.418, 4.586, 7.151], [4.173, 0.318, 5.674], [5.077, 3.053, 8.395], [3.143, 8.162, 8.132], [4.081, 2.513, 3.381], [3.089, 6.562, 10.467], [7.624, 0.122, 1.618], [1.825, 9.065, 1.381], [1.162, 6.876, 3.341], [3.747, 7.859, 5.042], [2.374, 2.226, 7.244], [9.48, 5.175, 9.394]]}}, "run_times": ["a learned potential's quench at 7 K/ps in LAMMPS, 4 melts to a run, 4 runs (398 to 400 atoms): 3,305 to 3,968 s each on 4 vCPUs (AMD EPYC, Intel Xeon).", "a learned potential's quench of 6 small cells in LAMMPS (79 atoms): 277 s on 4 vCPUs (AMD EPYC).", "r²SCAN relaxation, 6 runs (79 atoms): 22 to 56 s each on 16 vCPUs (AMD EPYC, Intel Xeon).", "r²SCAN single point, 6 runs (79 atoms): 6 to 20 s each on 16 vCPUs (AMD EPYC, Intel Xeon).", "HSE06 single point, 6 runs (79 atoms): 12 to 23 s each on 16 vCPUs (AMD EPYC, Intel Xeon)."]}